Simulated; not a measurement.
{"formula": "CaSb2F12", "space_group": "P-1", "property": "phonon spectrum", "method": {"name": "harmonic phonons by finite displacements in r²SCAN+rVV10", "program": "The DFT code for the forces and phonopy 4.13 for the interpolation, with our own scripts for the force constants and sums", "known_error": "In our tests of r²SCAN on insulators without moments, the highest optical frequency at Γ, without any longitudinal shift, was typically 1.3% from the measured one (91 crystals) and the entropy at 298 K 1.2% (62), with nine in ten within about 6 and 4%, but one soft polar mode was 30% too low."}, "notes": ["The force constants are from frozen waves at 8 distinct wavevectors, on a superlattice that is at least 10 Å across.", "The LO–TO splitting is from Born charges and ε∞ found by perturbation theory with r²SCAN.", "The optical frequencies at Γ are without the shift of the longitudinal modes.", "The sums over the modes are given whether or not the crystal survives to each temperature, and leave out anharmonicity and thermal expansion.", "An instability between the calculated wavevectors could be missed, as could a weak one to a uniform strain.", "The Debye temperature is that of a Debye spectrum with the same mean frequency, and can lie far from the usual one, which rests on the sound waves.", "Wavevectors q are in the reciprocal axes of the conventional cell.", "The values leave out spin–orbit coupling.", "The remaining notes are on the crystal's structure and ground state.", "The gap of a halide in r²SCAN+rVV10 is typically 25 to 35% too narrow, by our tests."], "caution": "Some of these results are doubtful; see the notes after them.", "structure": {"cell": {"a": 5.076, "b": 5.645, "c": 8.608, "alpha": 105.23, "beta": 90.65, "gamma": 115.41}, "sites": [["Ca", "1a", 0, 0, 0], ["Sb", "2i", 0.2349, 0.4784, 0.7255], ["F", "2i", 0.1685, 0.741, 0.2862], ["F", "2i", 0.1938, 0.7225, 0.629], ["F", "2i", 0.2155, 0.7169, 0.9308], ["F", "2i", 0.2929, 0.2723, 0.8587], ["F", "2i", 0.2928, 0.2584, 0.5413], ["F", "2i", 0.3472, 0.2907, 0.216]], "relaxed_in": "r²SCAN+rVV10", "starting_structure": "a guess, made by putting other elements into another crystal's structure, and relaxing or resizing it with learned potentials"}, "values": {"has_imaginary_modes": null, "highest_frequency_cm-1": 721, "optical_frequencies_at_gamma_cm-1": [51, 64, 68, 73, 78, 84, 110, 118, 146, 158, 161, 176, 188, 192, 200, 202, 214, 232, 255, 262, 268, 274, 275, 279, 298, 312, 314, 327, 329, 334, 514, 514, 533, 533, 596, 624, 663, 663, 671, 672, 691, 701], "highest_longitudinal_frequency_at_gamma_cm-1": 721, "frequencies_at_zone_boundary_cm-1": {"q = (0, 1/2, 1/2)": [5, 39, 48, 56, 62, 64, 70, 74, 84, 106, 110, 137, 160, 170, 173, 187, 191, 202, 207, 216, 235, 253, 261, 267, 274, 285, 294, 297, 310, 316, 322, 334, 369, 509, 520, 528, 566, 598, 608, 665, 668, 685, 689, 691, 704], "q = (1/2, 0, 0)": [17, 43, 50, 57, 62, 69, 71, 76, 83, 95, 116, 120, 151, 171, 185, 188, 190, 201, 216, 220, 233, 258, 263, 266, 268, 283, 285, 290, 314, 317, 323, 341, 367, 511, 517, 534, 570, 601, 609, 671, 672, 677, 679, 693, 698], "q = (1/2, 0, 1/2)": [22, 44, 48, 53, 58, 71, 71, 74, 94, 102, 104, 124, 151, 177, 182, 186, 195, 201, 209, 223, 241, 242, 265, 265, 274, 275, 290, 299, 313, 313, 325, 338, 366, 511, 517, 534, 569, 600, 610, 669, 672, 676, 677, 692, 705], "q = (0, 1/2, 0)": [24, 35, 42, 45, 65, 70, 74, 83, 95, 104, 108, 118, 149, 177, 184, 185, 187, 209, 214, 218, 237, 238, 262, 271, 275, 278, 291, 297, 311, 317, 321, 339, 368, 508, 520, 528, 566, 602, 605, 665, 667, 679, 681, 694, 715], "q = (0, 0, 1/2)": [26, 29, 44, 50, 53, 67, 78, 89, 95, 96, 113, 127, 159, 171, 179, 185, 189, 207, 208, 224, 248, 255, 258, 269, 274, 282, 285, 293, 312, 319, 330, 330, 353, 514, 515, 533, 533, 624, 628, 663, 664, 672, 674, 702, 710], "q = (1/2, 1/2, 0)": [34, 43, 49, 51, 62, 64, 69, 78, 83, 102, 108, 125, 155, 174, 185, 192, 198, 201, 202, 222, 230, 242, 266, 268, 275, 275, 295, 301, 308, 320, 330, 336, 355, 516, 533, 533, 543, 602, 611, 667, 669, 677, 678, 700, 702], "q = (1/2, 1/2, 1/2)": [37, 47, 50, 57, 62, 65, 68, 72, 85, 96, 113, 128, 158, 171, 182, 186, 190, 199, 209, 226, 234, 256, 257, 262, 275, 279, 292, 294, 307, 328, 332, 335, 355, 514, 533, 534, 546, 602, 612, 667, 668, 674, 682, 698, 702]}, "dispersion_cm-1": {"(ζ, 0, 0)": {"ζ = 0": [0, 0, 0, 52, 64, 68, 74, 78, 85, 110, 118, 146, 158, 166, 178, 188, 192, 202, 213, 216, 238, 258, 261, 270, 275, 279, 279, 298, 312, 315, 329, 334, 358, 514, 515, 533, 544, 606, 624, 663, 670, 672, 689, 701, 704], "ζ = 1/4*": [27, 30, 38, 49, 60, 67, 74, 81, 83, 106, 112, 126, 160, 170, 177, 184, 193, 198, 217, 225, 234, 255, 260, 269, 271, 281, 285, 296, 306, 319, 329, 335, 363, 512, 517, 533, 556, 607, 615, 669, 670, 672, 686, 696, 701], "ζ = 1/2": [17, 43, 50, 57, 62, 69, 71, 76, 83, 95, 116, 120, 151, 171, 185, 188, 190, 201, 216, 220, 233, 258, 263, 266, 268, 283, 285, 290, 314, 317, 323, 341, 367, 511, 517, 534, 570, 601, 609, 671, 672, 677, 679, 693, 698]}, "(0, ζ, 0)": {"ζ = 0": [0, 0, 0, 51, 64, 68, 73, 78, 87, 110, 118, 146, 158, 161, 185, 188, 192, 201, 202, 214, 251, 255, 261, 269, 275, 279, 293, 298, 312, 322, 329, 330, 345, 514, 520, 533, 546, 601, 624, 663, 664, 672, 682, 701, 716], "ζ = 1/4*": [23, 31, 38, 50, 55, 69, 74, 80, 93, 106, 111, 130, 159, 167, 180, 186, 191, 204, 209, 220, 242, 247, 263, 270, 272, 281, 291, 298, 311, 319, 322, 336, 358, 511, 520, 531, 555, 601, 617, 664, 666, 676, 681, 697, 715], "ζ = 1/2": [24, 35, 42, 45, 65, 70, 74, 83, 95, 104, 108, 118, 149, 177, 184, 185, 187, 209, 214, 218, 237, 238, 262, 271, 275, 278, 291, 297, 311, 317, 321, 339, 368, 508, 520, 528, 566, 602, 605, 665, 667, 679, 681, 694, 715]}, "(0, 0, ζ)": {"ζ = 0": [0, 0, 0, 57, 64, 68, 73, 78, 84, 110, 118, 146, 160, 164, 178, 188, 192, 201, 202, 224, 238, 261, 266, 274, 275, 277, 279, 298, 312, 318, 329, 329, 354, 514, 516, 533, 534, 624, 629, 663, 664, 672, 674, 701, 711], "ζ = 1/4*": [17, 19, 30, 53, 60, 69, 75, 80, 89, 106, 114, 137, 162, 169, 174, 187, 194, 200, 208, 225, 241, 257, 266, 269, 273, 281, 282, 296, 312, 319, 329, 330, 353, 514, 516, 533, 534, 624, 629, 663, 664, 672, 674, 702, 710], "ζ = 1/2": [26, 29, 44, 50, 53, 67, 78, 89, 95, 96, 113, 127, 159, 171, 179, 185, 189, 207, 208, 224, 248, 255, 258, 269, 274, 282, 285, 293, 312, 319, 330, 330, 353, 514, 515, 533, 533, 624, 628, 663, 664, 672, 674, 702, 710]}}, "density_of_states": {"bin_width_cm-1": 40, "percent_of_modes": [4, 13, 8, 3, 12, 7, 10, 10, 6, 1, 0, 0, 3, 5, 1, 4, 7, 6]}, "mean_frequency_cm-1": 303, "mean_frequency_by_element_cm-1": {"Ca": 223, "Sb": 241, "F": 320}, "debye_temperature_of_the_mean_frequency_K": 581, "widest_gap_cm-1": 139, "branch_groups": [{"branches": 33, "range_cm-1": [0, 369], "kinetic_energy_percent": {"F": 77, "Sb": 14}}, {"branches": 4, "range_cm-1": [508, 570], "kinetic_energy_percent": {"F": 97}}, {"branches": 2, "range_cm-1": [596, 631], "kinetic_energy_percent": {"F": 92}}, {"branches": 6, "range_cm-1": [663, 721], "kinetic_energy_percent": {"F": 84, "Sb": 16}}], "zero_point_energy_meV_per_atom": 56.3, "vibrational_free_energy_meV_per_atom": {"50 K": 56, "100 K": 52, "200 K": 37, "298 K": 14, "600 K": -94, "1000 K": -294}, "vibrational_entropy_J_per_K_mol_atoms": {"50 K": 3.8, "100 K": 9.2, "200 K": 18.8, "298 K": 26.2, "600 K": 41.6, "1000 K": 53.9}, "isochoric_heat_capacity_J_per_K_mol_atoms": {"50 K": 5.4, "100 K": 10.6, "200 K": 16.9, "298 K": 20.1, "600 K": 23.4, "1000 K": 24.4}, "isochoric_specific_heat_at_298_K_J_per_g_K": 0.591, "mean_on_site_force_constant_N_per_m": {"Ca": 144, "Sb": 814, "F": 165}, "rms_displacement_along_one_axis_at_298_K_Å": null, "rms_displacement_along_one_axis_at_0_K_Å": null, "rms_displacement_by_axis_at_298_K_Å": null}, "ground_state": {"method": "r²SCAN+rVV10", "program": "dft", "energy_above_hull_meV_per_atom": 0, "magnetic_order": "none"}, "notes_on_the_results": {"notes": ["No mode is imaginary at the wavevectors that were calculated. Between them the interpolation dips to 10i cm⁻¹ in a few modes, which is probably its own error. Calculated directly at q = (1/4, −1/8, 1/8), where it gave 7i, the lowest mode is 17 cm⁻¹.", "The mode of 5 cm⁻¹ at q = (0, 1/2, 1/2) is within the calculation's noise of zero, and so might be imaginary.", "The zone's boundary is listed only where a wave doubles the cell. The softest mode there has 48% of its kinetic energy on Sb, 40% on F and 12% on Ca, and moves the atoms mostly along a. Ca moves furthest.", "The displacements are unsettled and may be far off, and the sums at 50 to 200 K are less sure than the rest, since they rest on the longest waves, which the interpolation makes too soft.", "The dispersion's lines are in the reciprocal axes of the conventional cell, and run from Γ up to the wave that doubles the primitive cell. A point with * is interpolated, which is least sure for the lowest branches, and can make a real mode imaginary. At ζ = 0 the longitudinal modes have their shift for that direction. Here the interpolation may well make the lowest modes too soft."]}, "run_times": {"this_property": ["r²SCAN+rVV10 single point, 50 runs (15 atoms): from 19 s to 26 s (both of those: 64 k-points) on 4 vCPUs (AMD EPYC), summing to 18 min.", "r²SCAN+rVV10 single point, 191 runs: from 10 s (30 atoms, 32 k-points) to 47 s (120 atoms, 6 k-points) on 16 vCPUs (AMD EPYC), summing to 51 min.", "r²SCAN DFPT permittivity and Born charges with their ground state (15 atoms, 48 k-points, further k-points of its own for the field's response): 14 s on 16 vCPUs (AMD EPYC).", "phonopy, phonon spectrum and thermal properties from given force constants (15 atoms): 8 s on 4 vCPUs (AMD EPYC).", "phonopy, phonon density of states from given force constants (15 atoms): 4 s on 4 vCPUs (AMD EPYC).", "phonopy, phonon dispersion from given force constants (15 atoms): 2 s on 4 vCPUs (AMD EPYC).", "Together these used 15 vCPU-hours."]}}